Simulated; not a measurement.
{"material": "amorphous Ge₃₂Si₇Se₆₁", "family": "chalcogenide glasses", "design": {"Ge": 32, "As": 0, "Sb": 0, "Si": 7, "Ga": 0, "chalcogens": {"Se": 100}}, "nominal_atomic_percent": {"Ge": 32, "Si": 7, "Se": 61.0}, "method": "One small cell of this glass, which a learned potential quenched from the melt. r²SCAN-D3 in the DFT code relaxed the atoms without spin, in a cell whose volume the potential had set, and HSE06 was run on the result. A gap lies between a cell's highest filled and lowest empty levels at Γ. The gap without tail states leaves about four orbitals per hundred atoms out of each band. The formation energy is from the elements' crystals, with no correction. The quench is many orders of magnitude faster than any real melt's, and the glass has no hydrogen or pores, so a deposited film may be denser or lighter. This composition may crystallise or unmix when it is really melted. In tests r²SCAN-D3 lowered the potential's resting cells by 20 to 75 meV/atom, so the potential's structures are approximate.", "check_against_measurements": "None of these values has been checked against measurements.", "atoms_in_the_cell": {"Ge": 26, "Se": 49, "Si": 5}, "shows_crystalline_order": false, "formation_energy_ev_per_atom": -0.244, "r2scan_gap_ev": 1.261, "r2scan_gap_without_tail_states_ev": 1.863, "hse06_gap_ev": 1.711, "hse06_gap_without_tail_states_ev": 2.369, "relaxation": {"converged": true, "steps": 23, "energy_change_ev": -4.2, "largest_force_left_ev_per_angstrom": 0.035}, "structure_from_the_learned_potential": {"cubic_cell_side_angstrom": 13.313, "positions_angstrom": {"Ge": [[8.829, 1.449, 6.679], [13.153, 9.155, 1.427], [0.863, 1.685, 9.477], [10.858, 3.207, 8.797], [6.013, 6.831, 1.917], [3.076, 11.009, 3.96], [7.007, 10.718, 3.273], [3.096, 1.43, 5.822], [2.159, 11.859, 6.937], [2.801, 10.202, 12.487], [13.09, 9.131, 11.055], [11.17, 12.958, 9.339], [4.446, 3.828, 4.493], [12.852, 5.259, 10.124], [12.887, 9.871, 5.395], [0.885, 2.561, 0.413], [3.25, 4.106, 11.123], [13.269, 12.401, 12.763], [7.042, 1.051, 3.742], [8.555, 11.274, 10.04], [7.597, 7.726, 10.322], [9.903, 10.135, 4.324], [10.356, 2.695, 3.41], [5.457, 7.478, 4.98], [10.953, 7.654, 8.568], [7.259, 1.442, 10.413]], "Se": [[5.15, 9.931, 12.754], [5.237, 9.119, 2.925], [6.452, 0.975, 6.01], [1.432, 9.031, 4.145], [1.876, 5.661, 9.944], [7.564, 2.754, 12.487], [9.473, 3.836, 5.379], [5.267, 4.002, 9.824], [7.622, 6.223, 12.181], [8.967, 10.027, 2.122], [9.478, 0.008, 11.067], [11.792, 10.497, 12.883], [4.055, 6.104, 3.437], [4.074, 10.701, 6.219], [0.083, 12.637, 10.298], [11.744, 1.264, 7.63], [2.235, 2.467, 2.419], [6.311, 11.614, 9.288], [11.348, 7.432, 1.334], [11.563, 7.067, 11.132], [6.566, 3.317, 2.861], [11.95, 5.196, 7.857], [11.817, 3.236, 10.967], [2.332, 1.942, 11.736], [9.287, 0.579, 3.161], [11.067, 8.29, 5.325], [12.322, 1.064, 0.361], [2.866, 10.665, 10.153], [10.202, 11.031, 8.32], [1.646, 3.428, 6.015], [11.694, 11.695, 4.42], [8.645, 6.847, 8.411], [5.946, 4.716, 6.315], [0.476, 4.923, 0.148], [0.382, 10.421, 7.594], [13.135, 5.382, 3.827], [1.423, 13.013, 4.958], [7.74, 6.743, 3.883], [8.67, 9.463, 11.552], [5.376, 8.023, 9.512], [5.849, 12.689, 2.533], [12.396, 1.673, 4.01], [1.456, 8.227, 12.855], [2.046, 11.989, 0.542], [4.299, 4.816, 13.146], [8.456, 3.051, 8.67], [10.318, 4.058, 1.478], [7.889, 10.692, 5.482], [2.912, 0.476, 8.223]], "Si": [[7.432, 4.593, 4.61], [12.199, 5.362, 1.741], [0.695, 3.269, 3.933], [6.186, 4.454, 11.878], [5.045, 10.064, 10.466]]}}, "structure_relaxed_by_dft": {"cubic_cell_side_angstrom": 13.313, "positions_angstrom": {"Ge": [[9.096, 0.798, 6.873], [13.188, 9.52, 1.62], [0.836, 1.734, 9.204], [11.031, 3.426, 8.232], [6.042, 6.872, 2.051], [2.963, 10.971, 3.741], [6.966, 10.728, 3.282], [3.202, 1.166, 5.696], [2.036, 11.68, 6.754], [2.867, 10.147, 12.467], [13.138, 9.219, 11.182], [10.874, 0.349, 9.807], [4.334, 3.85, 4.455], [12.931, 5.653, 9.972], [12.827, 9.792, 5.272], [0.905, 2.682, 0.472], [3.22, 4.36, 11.328], [0.04, 12.542, 12.532], [7.122, 1.022, 3.882], [8.219, 11.246, 10.148], [7.693, 7.367, 10.001], [9.833, 10.106, 4.331], [10.355, 2.798, 3.483], [5.555, 7.322, 5.219], [11.018, 8.111, 8.629], [6.999, 1.091, 10.738]], "Se": [[5.207, 9.805, 12.676], [5.235, 9.135, 2.945], [6.667, 0.955, 6.163], [1.258, 8.938, 3.899], [1.987, 5.857, 9.979], [7.067, 2.499, 12.763], [9.482, 3.812, 5.462], [5.012, 3.774, 9.872], [8.118, 5.543, 11.499], [8.906, 10.007, 2.124], [8.455, 12.789, 11.9], [11.724, 10.788, 12.588], [4.038, 6.184, 3.487], [3.916, 10.504, 6.014], [0.248, 12.77, 10.214], [12.163, 1.149, 7.722], [2.194, 2.545, 2.511], [6.07, 11.339, 9.154], [11.5, 7.611, 1.558], [11.574, 7.224, 11.206], [6.614, 3.268, 2.957], [12.634, 6.361, 7.763], [12.029, 3.549, 10.546], [2.446, 2.211, 12.047], [9.272, 0.742, 2.946], [10.98, 8.271, 5.373], [12.411, 1.1, 0.369], [2.816, 10.127, 10.079], [9.74, 11.807, 8.385], [1.767, 3.299, 6.093], [11.652, 11.617, 4.296], [8.897, 6.89, 8.07], [5.913, 4.719, 6.355], [0.354, 4.973, 0.18], [0.227, 10.31, 7.484], [13.207, 5.412, 3.944], [1.387, 12.857, 4.761], [7.796, 6.677, 3.965], [8.541, 9.189, 11.314], [5.384, 7.63, 9.504], [5.838, 12.742, 2.626], [12.325, 1.741, 4.158], [1.432, 8.364, 13.194], [2.138, 12.099, 0.318], [4.569, 5.4, 12.988], [8.827, 2.216, 8.921], [10.355, 4.183, 1.577], [7.844, 10.717, 5.489], [2.815, 0.208, 8.042]], "Si": [[7.462, 4.542, 4.719], [12.226, 5.517, 1.89], [0.687, 3.283, 4.102], [6.214, 4.335, 11.766], [5.047, 9.71, 10.373]]}}, "run_times": ["a learned potential's quench at 0.5 K/ps in LAMMPS, 4 melts to a run, 4 runs (400 atoms): 4,837 to 4,864 s each on 4 vCPUs (AMD EPYC).", "a learned potential's quench of 6 small cells in LAMMPS (82 atoms): 174 s on 4 vCPUs (AMD EPYC).", "r²SCAN-D3 relaxation, 6 runs (79 to 82 atoms): 107 to 469 s each on 16 vCPUs (AMD EPYC, Intel Xeon).", "r²SCAN-D3 single point, 6 runs (79 to 82 atoms): 13 to 22 s each on 16 vCPUs (AMD EPYC, Intel Xeon).", "HSE06 single point, 6 runs (79 to 82 atoms): 36 to 48 s each on 16 vCPUs (AMD EPYC, Intel Xeon)."]}